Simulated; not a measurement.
{"reaction": "MoO2Br2 + Al(N(CH3)2)3 → MoO2(N(CH3)2)Br + Al(N(CH3)2)2Br", "what": "Exchange of ligands in the gas: Br on Mo changes places with N(CH3)2 on the Al of Al(N(CH3)2)3.", "about": "One reaction of two uncharged molecules in the gas. The first is a precursor for atomic layer or chemical vapour deposition, a fragment of one or the product of its earlier exchanges, and the other a co-reactant, etchant, by-product or radical that it may meet. Such reactions run where doses overlap, and are only analogues of those on a surface. The reaction was listed by rule, so the same pair may react faster in another way, and its molecules may never have been made. Each is taken as a monomer, though some, such as BH3 and many of Al's, dimerise. Formulas show which atoms are joined, and no multiple bonds.", "method": {"program": "PySCF 2.15.1, in Gaussian basis sets with density fitting. Elements beyond Kr have scalar-relativistic core potentials, and lighter ones no relativity.", "search": "The learned potential OrbMol-v2 searched each molecule's shapes, conformers and spins. It sought the path from random guesses with the bonds half made, and by drawing the free molecules together, and followed each saddle down on both sides. Isomers of one complex are taken to interconvert freely.", "structures": "The lowest few forms of each molecule and the lowest path's saddles were relaxed in ωB97X-D3(BJ), in def2-TZVP with def2-SVP on C and H. So were that path's intermediates, and the reactants' complex and the deepest one where the potential binds them by over 34 kJ/mol, in one whole spin. That functional also gave the harmonic vibrations (by finite differences), the dipoles, the Mayer bond orders and the Hirshfeld charges, whose free atoms are spherical, spin-restricted Hartree–Fock ones.", "energies": "Single points on those structures in def2-TZVPD, with no counterpoise correction. ωB97M-V is the main method, and each molecule has the spin that is lowest in it. Open shells are unrestricted, and so is a singlet saddle, pair's complex or molecule with a partly filled d shell, where ωB97X-D3(BJ) finds that lower. Those states were tested for stability only in that functional, from which the others start. The d⁰ molecules of Cr, Ru and Os were tested too, unless a doubt says otherwise, but are taken as open shells only where all four functionals prefer that by 8 kJ/mol or more, since exact exchange favours it. Other singlet molecules are restricted and untested. r²SCAN has no exact exchange, and usually puts barriers too low. Spin–orbit coupling is left out, but for the levels of free O, OH and halogen atoms, which are from separate first-order PBE0 runs in our DFT code.", "thermal_terms": "Ideal gases at 1 bar, of rigid rotors with unscaled harmonic vibrations, each in one conformer. The entropy of modes under about 100 cm⁻¹ is damped by Grimme's formula. All the methods share these terms.", "rates": "Transition-state theory from the free reactants over each saddle, with Eckart's tunnelling. That is in series with their meeting, as hard spheres 5 Å across, and with the products' parting, by detailed balance with such a meeting (or for a single product, with its falling apart at kT/h). They're forward rates, in the limit of high pressure, with any complex in a steady state. An error of 10 kJ/mol changes one eightfold at 300 °C. The shared entropies' error can be tenfold too, and isn't in the spread."}, "known_errors": ["Against measurements on small molecules, ωB97M-V missed three of our five marks. Its reaction enthalpies are off by 7 kJ/mol on average (8%) in 27 cases with no transition metal, which passed, and by 20 (24%) in 14 with one, which missed. Its 16 rates of abstraction are off threefold on average, which passed. Its 12 other rates are off twentyfold, and their changes between like cases by 106%, which missed. The worst are its only two of transition metals: Ti(NMe2)4 with NH3 is ten million times too slow, for no known reason, and Fe(CO)4 with H2, which changes spin, 20,000 times too fast. Its 20 activation energies are off by 7 kJ/mol (42%), which missed. In that order CCSD(T), which lacks that Ti case, is off by 6%, 16%, elevenfold, eightfold and 21%. Four more cases have no calculated rate. Nearly all the rates are of silanes and germanes, and none is of Mo, W, Ru, Rh or Ir, nor of an exchange between centres, a silylation, an addition to an oxo or a transfer of O.", "In 47 random cases with a rate, most of them small, a separate search from other random starts gave one over ten times higher in 1 (2%), by 300,000 times, and over ten times lower in 2.", "DFT refines only the potential's lowest saddle for a stage, unless that fails. "], "molecules": {"MoO2Br2": {"spin": "singlet", "reacting_bonds": ["Mo–Br 2.38 Å, order 1.03"], "charges_e": ["Mo +0.83"], "dipole_D": 1.25, "symmetry_number": 2}, "Al(N(CH3)2)3": {"spin": "singlet", "reacting_bonds": ["Al–N 1.78 Å, order 1.11"], "charges_e": ["Al +0.58"], "dipole_D": 0.0, "symmetry_number": 6}, "MoO2(N(CH3)2)Br": {"spin": "singlet", "reacting_bonds": ["Mo–N 1.89 Å, order 1.06"], "charges_e": ["Mo +0.85"], "dipole_D": 5.0, "symmetry_number": 1}, "Al(N(CH3)2)2Br": {"spin": "singlet", "reacting_bonds": ["Al–Br 2.26 Å, order 1.12"], "charges_e": ["Al +0.54"], "dipole_D": 2.36, "symmetry_number": 2}}, "reaction_enthalpy_at_298_K_kJ_mol": {"ωB97M-V": -68.9, "PW6B95-D3(BJ)": -66.0, "PBE0-D3(BJ)": -71.4, "r²SCAN-D4": -68.1, "range": "5.4 kJ/mol, 8% of their mean size", "signs": "agree"}, "of_which_zero_point_kJ_mol": 1.4, "reaction_entropy_at_298_K_J_mol_K": 20.4, "ωB97M-V_reaction_free_energy_at_1_bar_kJ_mol": {"100 °C": -76.3, "200 °C": -78.2, "300 °C": -80.0, "400 °C": -81.8}, "paths": [{"whole_spin": "singlet", "tries": 116, "path": "The lowest found. A lower one may exist.", "stages": [{"no_barrier": "On the potential the free reactants can fall together into an intermediate with both the old and the new bonds with no barrier. ωB97X-D3(BJ) single points at 23 places on that approach, from +4 to -170 kJ/mol over those molecules in their lowest spins, show none over 4 kJ/mol, though one between two of them wouldn't show, and that functional and basis tend to bind more than ωB97M-V does."}, {"no_saddle_in_DFT": "The potential has one between an intermediate with both the old and the new bonds and the products' complex. DFT converged no saddle from it.", "electronic_energy_of_the_potentials_saddle_over_the_free_reactants_kJ_mol": {"ωB97M-V": -109.8, "PW6B95-D3(BJ)": -108.5, "PBE0-D3(BJ)": -109.2, "r²SCAN-D4": -102.6, "range": "7.2 kJ/mol, 7% of their mean size", "signs": "agree"}}], "lowest_complexes_found": [{"what": "the products' complex", "enthalpy_over_the_free_reactants_at_298_K_kJ_mol": {"ωB97M-V": -226.3, "PW6B95-D3(BJ)": -227.0, "PBE0-D3(BJ)": -230.1, "r²SCAN-D4": -228.1, "range": "3.8 kJ/mol, 2% of their mean size", "signs": "agree"}, "entropy_at_298_K_J_mol_K": -198.9, "parting": ["Mo–Br 4.08 Å, order 0.03", "Al–N 4.43 Å, order 0.00"], "forming": ["Mo–N 1.90 Å, order 1.16", "Al–Br 2.28 Å, order 1.08"], "other_bonds_between_the_two": ["Mo–N 2.21 Å, order 0.59", "O–Al 1.80 Å, order 0.78"], "charge_on_the_first_reactants_atoms_e": -0.22}, {"what": "an intermediate with both the old and the new bonds", "enthalpy_over_the_free_reactants_at_298_K_kJ_mol": {"ωB97M-V": -130.0, "PW6B95-D3(BJ)": -127.2, "PBE0-D3(BJ)": -129.5, "r²SCAN-D4": -120.4, "range": "9.6 kJ/mol, 8% of their mean size", "signs": "agree"}, "entropy_at_298_K_J_mol_K": -190.6, "parting": ["Mo–Br 2.74 Å, order 0.58", "Al–N 1.97 Å, order 0.56"], "forming": ["Mo–N 2.11 Å, order 0.67", "Al–Br 2.40 Å, order 0.66"], "charge_on_the_first_reactants_atoms_e": -0.06}, {"what": "the reactants' complex", "enthalpy_over_the_free_reactants_at_298_K_kJ_mol": {"ωB97M-V": -124.4, "PW6B95-D3(BJ)": -130.7, "PBE0-D3(BJ)": -131.1, "r²SCAN-D4": -132.3, "range": "7.9 kJ/mol, 6% of their mean size", "signs": "agree"}, "entropy_at_298_K_J_mol_K": -197.8, "parting": ["Mo–Br 2.47 Å, order 1.03", "Al–N 1.98 Å, order 0.54"], "forming": ["Mo–N 2.16 Å, order 0.65", "Al–Br 4.75 Å, order 0.00"], "other_bonds_between_the_two": ["O–Al 1.86 Å, order 0.64"], "charge_on_the_first_reactants_atoms_e": -0.07}]}], "rates": {"no_saddle": "The methods enter only by the reaction's free energy, so their agreement says nothing of the rate's error.", "°C": [100, 200, 300, 400], "log10_rate_constant_cm3_per_molecule_and_s": {"hard spheres": [-9.7, -9.6, -9.6, -9.5]}, "ωB97M-V_log10_chance_per_collision": [0.0, 0.0, 0.0, 0.0], "ωB97M-V_limited_at_300_°C_by": "the reactants' meeting, so this is only a ceiling, and the need to line up can make the real rate far lower"}, "doubts": ["Some of these results are doubtful; see the notes after them."], "notes_on_the_results": {"doubts": ["A stage of the singlet path has no saddle in DFT, and its rate takes that stage to be no bottleneck.", "At 100 °C and 1 bar a complex's free energy in ωB97M-V is 75 kJ/mol under both the free reactants' and the products'. So once collisions have cooled it the pair can be held there, and the products may come far more slowly than this rate, which counts only free reactants."]}, "run_times": ["search over shapes, conformers and spins, with the learned potential OrbMol-v2, 3 runs (5 to 20 atoms): 17 to 68 s each on 4 vCPUs (AMD EPYC).", "ωB97X-D3(BJ) relaxations and vibrations, and single points in four functionals, in PySCF, 3 runs (5 to 20 atoms): 280 to 1,232 s each on 8 vCPUs (AMD EPYC).", "search over shapes, conformers and spins, with the learned potential OrbMol-v2 (28 atoms): 123 s on 16 vCPUs (AMD EPYC).", "ωB97X-D3(BJ) relaxations and vibrations, and single points in four functionals, in PySCF (28 atoms): 1,302 s on 16 vCPUs (AMD EPYC).", "search for a reaction's path, with the learned potential OrbMol-v2 (33 atoms): 906 s on 16 vCPUs (Intel Xeon).", "ωB97X-D3(BJ) single points along a path, in PySCF (33 atoms): 3,031 s on 32 vCPUs (AMD EPYC).", "ωB97X-D3(BJ) saddle search and vibrations, and single points in four functionals, in PySCF (33 atoms): 25,088 s on 32 vCPUs (Intel Xeon).", "ωB97X-D3(BJ) relaxation of a complex, its vibrations, and single points in four functionals, in PySCF, 3 runs (33 atoms): 6,363 to 13,512 s each on 32 vCPUs (AMD EPYC, Intel Xeon)."]}